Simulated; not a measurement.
{"material": "amorphous Al₅₄Si₂₃Sr₂₃ oxide", "family": "silicate, aluminate and oxynitride glasses", "design": {"Al": 54, "Mg": 0, "Sr": 23, "La": 0, "Y": 0, "Sc": 0, "Ta": 0, "Ti": 0, "nitrogen": 0}, "nominal_atomic_percent": {"Al": 21.6, "Si": 9.2, "Sr": 9.2, "O": 60.0}, "method": "One small cell of this glass, which a learned potential quenched from the melt. r²SCAN in the DFT code relaxed the atoms without spin, in a cell whose volume the potential had set, and HSE06 was run on the result. A gap lies between a cell's highest filled and lowest empty levels at Γ, so tail and defect states count. The formation energy is from the elements' crystals and O₂ and N₂ molecules, with no correction. The quench is many orders of magnitude faster than any real melt's, and the glass has no hydrogen or pores, so a deposited film may be denser or lighter. This composition may crystallise or unmix when it is really melted.", "check_against_measurements": "None of these values has been checked against measurements.", "atoms_in_the_cell": {"Al": 18, "O": 49, "Si": 7, "Sr": 8}, "shows_crystalline_order": false, "formation_energy_ev_per_atom": -3.157, "r2scan_gap_ev": 4.242, "hse06_gap_ev": 5.34, "relaxation": {"converged": true, "steps": 7, "energy_change_ev": -0.089, "largest_force_left_ev_per_angstrom": 0.049}, "structure_from_the_learned_potential": {"cubic_cell_side_angstrom": 10.443, "positions_angstrom": {"Al": [[8.395, 1.825, 0.667], [4.61, 6.284, 6.943], [7.077, 2.863, 4.536], [4.63, 1.168, 9.181], [5.66, 5.596, 4.079], [0.716, 6.211, 4.001], [1.885, 10.152, 8.161], [4.516, 7.803, 1.911], [8.01, 0.75, 2.875], [3.265, 2.064, 1.145], [5.725, 10.132, 0.875], [3.744, 0.093, 3.543], [5.544, 3.46, 7.132], [0.328, 5.085, 8.101], [7.74, 4.711, 9.238], [6.141, 7.265, 9.714], [4.736, 0.286, 6.785], [1.825, 2.424, 9.153]], "O": [[1.131, 9.629, 9.661], [8.976, 7.585, 1.4], [4.934, 6.792, 8.576], [8.498, 7.228, 4.032], [8.656, 2.938, 5.4], [3.228, 7.18, 6.36], [4.481, 0.9, 0.504], [4.114, 0.412, 5.216], [5.516, 7.094, 3.188], [1.937, 5.634, 2.966], [8.847, 9.69, 3.342], [10.085, 4.792, 4.101], [8.811, 2.228, 2.321], [0.799, 2.364, 4.876], [0.604, 9.947, 1.71], [7.046, 4.512, 3.77], [9.176, 5.587, 8.626], [7.046, 4.073, 7.779], [5.273, 1.783, 7.61], [6.941, 5.812, 10.306], [1.176, 1.321, 7.951], [3.312, 1.599, 2.826], [8.177, 3.266, 10.167], [10.435, 4.206, 6.628], [6.045, 9.578, 6.888], [3.535, 2.591, 9.435], [6.944, 1.16, 4.133], [7.348, 8.224, 8.827], [9.646, 0.893, 10.304], [1.272, 6.59, 8.133], [4.181, 4.568, 7.234], [1.659, 1.565, 0.348], [2.781, 8.316, 1.722], [0.694, 6.843, 5.612], [3.07, 3.807, 1.331], [4.234, 4.694, 3.573], [8.455, 10.325, 7.723], [0.414, 7.869, 3.154], [1.35, 9.003, 6.954], [5.878, 6.312, 5.713], [5.654, 3.185, 5.447], [4.969, 9.645, 2.6], [6.172, 0.071, 9.363], [2.154, 9.709, 3.815], [1.104, 3.975, 9.157], [3.986, 6.158, 1.284], [7.249, 0.523, 1.274], [3.612, 10.427, 8.167], [5.533, 8.369, 0.522]], "Si": [[1.585, 8.929, 2.535], [7.05, 9.709, 8.194], [3.299, 5.095, 2.299], [10.178, 3.516, 5.146], [1.698, 7.402, 6.749], [0.629, 0.288, 0.3], [9.155, 8.125, 2.884]], "Sr": [[3.269, 2.912, 4.894], [8.368, 5.057, 1.92], [8.255, 5.676, 5.979], [9.104, 2.134, 7.958], [0.255, 0.027, 5.212], [6.463, 8.841, 4.566], [3.374, 5.141, 9.575], [9.652, 7.93, 9.519]]}}, "structure_relaxed_by_dft": {"cubic_cell_side_angstrom": 10.443, "positions_angstrom": {"Al": [[8.408, 1.817, 0.68], [4.623, 6.267, 6.953], [7.056, 2.877, 4.532], [4.639, 1.166, 9.197], [5.637, 5.596, 4.073], [0.708, 6.219, 3.992], [1.893, 10.142, 8.187], [4.524, 7.792, 1.9], [8.024, 0.768, 2.892], [3.259, 2.069, 1.15], [5.731, 10.129, 0.89], [3.749, 0.102, 3.55], [5.521, 3.471, 7.128], [0.323, 5.07, 8.093], [7.739, 4.703, 9.248], [6.148, 7.248, 9.727], [4.731, 0.294, 6.788], [1.84, 2.421, 9.136]], "O": [[1.118, 9.609, 9.674], [8.958, 7.665, 1.384], [4.947, 6.754, 8.593], [8.508, 7.211, 4.001], [8.633, 2.991, 5.411], [3.257, 7.201, 6.382], [4.499, 0.917, 0.517], [4.086, 0.442, 5.228], [5.528, 7.095, 3.18], [1.922, 5.646, 2.945], [8.852, 9.699, 3.375], [10.074, 4.805, 4.105], [8.831, 2.228, 2.323], [0.759, 2.35, 4.876], [0.644, 9.981, 1.74], [7.028, 4.515, 3.749], [9.181, 5.575, 8.637], [7.018, 4.102, 7.785], [5.276, 1.787, 7.621], [6.986, 5.819, 10.336], [1.187, 1.306, 7.939], [3.286, 1.592, 2.829], [8.166, 3.226, 10.14], [0.016, 4.217, 6.607], [6.03, 9.569, 6.888], [3.544, 2.597, 9.441], [6.968, 1.165, 4.157], [7.339, 8.207, 8.803], [9.639, 0.854, 10.313], [1.277, 6.569, 8.109], [4.145, 4.563, 7.227], [1.67, 1.548, 0.319], [2.786, 8.316, 1.685], [0.734, 6.873, 5.587], [3.047, 3.809, 1.333], [4.204, 4.708, 3.578], [8.452, 10.292, 7.692], [0.417, 7.876, 3.13], [1.354, 8.997, 6.977], [5.878, 6.3, 5.711], [5.639, 3.199, 5.445], [4.966, 9.639, 2.612], [6.201, 0.08, 9.358], [2.187, 9.659, 3.832], [1.089, 3.955, 9.149], [4.003, 6.144, 1.283], [7.261, 0.514, 1.301], [3.622, 10.417, 8.187], [5.548, 8.369, 0.524]], "Si": [[1.612, 8.92, 2.521], [7.042, 9.694, 8.182], [3.292, 5.093, 2.288], [10.163, 3.524, 5.141], [1.723, 7.404, 6.748], [0.636, 0.284, 0.307], [9.166, 8.152, 2.883]], "Sr": [[3.247, 2.93, 4.904], [8.363, 5.115, 1.948], [8.225, 5.665, 5.971], [9.068, 2.109, 7.932], [0.309, 0.022, 5.192], [6.437, 8.819, 4.566], [3.348, 5.149, 9.578], [9.628, 7.949, 9.505]]}}, "run_times": ["a learned potential's quench at 7 K/ps in LAMMPS, 4 melts to a run, 4 runs (397 to 400 atoms): 3,389 to 3,742 s each on 4 vCPUs (AMD EPYC).", "a learned potential's quench of 6 small cells in LAMMPS (80 atoms): 233 s on 4 vCPUs (AMD EPYC).", "r²SCAN relaxation, 6 runs (78 to 83 atoms): 24 to 81 s each on 16 vCPUs (AMD EPYC, Intel Xeon).", "r²SCAN single point, 6 runs (78 to 83 atoms): 7 to 11 s each on 16 vCPUs (AMD EPYC, Intel Xeon).", "HSE06 single point, 6 runs (78 to 83 atoms): 14 to 24 s each on 16 vCPUs (AMD EPYC, Intel Xeon)."]}